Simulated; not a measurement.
{"material": "amorphous Si₆₅Al₂₉Ta₆ oxide", "family": "silicate, aluminate and oxynitride glasses", "design": {"Al": 29, "Mg": 0, "Sr": 0, "La": 0, "Y": 0, "Sc": 0, "Ta": 6, "Ti": 0, "nitrogen": 0}, "nominal_atomic_percent": {"Si": 22.53, "Al": 10.05, "Ta": 2.08, "O": 65.34}, "method": "One small cell of this glass, which a learned potential quenched from the melt. r²SCAN in the DFT code relaxed the atoms without spin, in a cell whose volume the potential had set, and HSE06 was run on the result. A gap lies between a cell's highest filled and lowest empty levels at Γ, so tail and defect states count. The formation energy is from the elements' crystals and O₂ and N₂ molecules, with no correction. The quench is many orders of magnitude faster than any real melt's, and the glass has no hydrogen or pores, so a deposited film may be denser or lighter. This composition may crystallise or unmix when it is really melted.", "check_against_measurements": "None of these values has been checked against measurements.", "atoms_in_the_cell": {"Al": 8, "O": 53, "Si": 18, "Ta": 2}, "shows_crystalline_order": false, "formation_energy_ev_per_atom": -2.929, "r2scan_gap_ev": 4.41, "hse06_gap_ev": 5.62, "relaxation": {"converged": true, "steps": 8, "energy_change_ev": -0.109, "largest_force_left_ev_per_angstrom": 0.034}, "structure_from_the_learned_potential": {"cubic_cell_side_angstrom": 10.577, "positions_angstrom": {"Al": [[0.563, 8.389, 4.391], [4.153, 6.854, 4.203], [0.823, 2.57, 3.563], [2.751, 1.068, 1.534], [6.872, 7.071, 2.054], [9.755, 0.586, 5.569], [8.687, 5.692, 0.671], [4.718, 1.37, 6.438]], "O": [[4.986, 6.859, 2.535], [9.504, 3.492, 7.389], [1.514, 9.768, 4.762], [5.651, 5.919, 7.383], [4.049, 5.178, 0.667], [9.858, 0.418, 7.258], [7.46, 0.363, 3.723], [4.071, 7.804, 0.312], [2.377, 7.39, 4.493], [5.64, 1.763, 5.033], [1.709, 5.251, 6.714], [7.5, 3.008, 3.604], [2.33, 1.487, 3.343], [0.046, 9.286, 9.053], [2.736, 9.442, 9.384], [0.811, 4.694, 8.993], [3.577, 5.211, 4.551], [9.221, 10.384, 1.839], [7.773, 6.722, 5.956], [7.518, 6.934, 0.44], [7.633, 5.208, 2.163], [3.341, 2.571, 0.871], [1.69, 7.187, 8.507], [5.799, 0.428, 7.432], [9.722, 1.665, 10.506], [2.324, 6.5, 1.969], [6.31, 8.41, 7.464], [9.502, 6.066, 7.801], [5.416, 9.658, 9.642], [0.917, 4.241, 3.97], [9.287, 8.534, 6.999], [10.506, 6.954, 5.392], [7.677, 2.866, 0.928], [3.456, 5.12, 8.625], [3.186, 0.831, 5.862], [7.893, 2.098, 8.796], [10.196, 2.188, 2.441], [5.346, 7.434, 5.235], [7.633, 8.417, 2.878], [0.219, 7.87, 2.804], [10.335, 5.947, 1.074], [6.801, 3.635, 7.121], [8.947, 4.322, 9.859], [9.541, 9.725, 4.444], [4.235, 2.87, 7.223], [3.827, 10.348, 1.098], [5.387, 3.541, 9.857], [1.165, 0.533, 1.089], [7.928, 9.916, 8.773], [0.596, 1.567, 5.06], [1.154, 8.049, 0.357], [5.488, 3.546, 1.986], [8.241, 1.777, 5.816]], "Si": [[8.46, 9.77, 3.151], [4.022, 9.376, 10.414], [4.508, 3.635, 0.682], [2.052, 0.667, 4.805], [9.879, 4.66, 8.457], [8.522, 2.656, 10.171], [7.105, 1.725, 4.503], [6.345, 9.785, 8.312], [8.072, 2.691, 7.279], [7.064, 3.657, 2.21], [1.399, 8.515, 9.432], [9.26, 7.026, 6.498], [6.265, 7.135, 6.502], [0.801, 7.071, 1.563], [3.82, 6.6, 1.32], [1.98, 5.605, 8.287], [10.24, 0.998, 1.337], [9.396, 9.714, 8.096]], "Ta": [[1.788, 5.585, 4.91], [5.107, 4.211, 8.079]]}}, "structure_relaxed_by_dft": {"cubic_cell_side_angstrom": 10.577, "positions_angstrom": {"Al": [[0.62, 8.374, 4.373], [4.11, 6.875, 4.192], [0.836, 2.568, 3.583], [2.772, 1.035, 1.528], [6.847, 7.117, 2.049], [9.777, 0.584, 5.566], [8.663, 5.741, 0.672], [4.728, 1.378, 6.437]], "O": [[4.945, 6.878, 2.518], [9.514, 3.476, 7.412], [1.533, 9.784, 4.691], [5.636, 5.897, 7.294], [4.013, 5.156, 0.681], [9.861, 0.391, 7.253], [7.498, 0.42, 3.696], [4.049, 7.772, 0.261], [2.349, 7.395, 4.475], [5.648, 1.78, 5.026], [1.687, 5.245, 6.732], [7.503, 3.057, 3.637], [2.345, 1.493, 3.346], [0.029, 9.286, 9.066], [2.73, 9.452, 9.368], [0.814, 4.695, 9.019], [3.535, 5.238, 4.578], [9.237, 10.327, 1.827], [7.783, 6.712, 5.92], [7.491, 6.979, 0.443], [7.63, 5.237, 2.158], [3.37, 2.537, 0.867], [1.664, 7.181, 8.549], [5.802, 0.425, 7.429], [9.755, 1.678, 10.561], [2.303, 6.51, 1.959], [6.315, 8.404, 7.416], [9.51, 6.052, 7.784], [5.407, 9.624, 9.62], [0.938, 4.246, 3.94], [9.272, 8.516, 7.003], [10.526, 6.958, 5.397], [7.703, 2.89, 0.956], [3.449, 5.131, 8.617], [3.208, 0.792, 5.871], [7.931, 2.082, 8.836], [10.178, 2.108, 2.522], [5.362, 7.45, 5.167], [7.603, 8.437, 2.91], [0.179, 7.83, 2.815], [10.325, 5.974, 1.021], [6.802, 3.591, 7.183], [8.943, 4.333, 9.859], [9.54, 9.737, 4.449], [4.229, 2.903, 7.193], [3.838, 10.308, 1.094], [5.373, 3.564, 9.848], [1.176, 0.51, 1.119], [7.92, 9.903, 8.762], [0.628, 1.57, 5.087], [1.161, 8.113, 0.391], [5.498, 3.561, 1.994], [8.255, 1.775, 5.828]], "Si": [[8.46, 9.78, 3.155], [4.015, 9.356, 10.392], [4.516, 3.622, 0.687], [2.076, 0.673, 4.805], [9.885, 4.652, 8.463], [8.552, 2.657, 10.204], [7.116, 1.751, 4.51], [6.342, 9.762, 8.297], [8.085, 2.672, 7.313], [7.076, 3.69, 2.227], [1.395, 8.531, 9.451], [9.268, 7.018, 6.483], [6.266, 7.125, 6.449], [0.787, 7.085, 1.552], [3.788, 6.593, 1.298], [1.97, 5.611, 8.304], [10.252, 0.959, 1.377], [9.385, 9.694, 8.101]], "Ta": [[1.759, 5.589, 4.927], [5.097, 4.225, 8.065]]}}, "run_times": ["a learned potential's quench at 7 K/ps in LAMMPS, 4 melts to a run, 4 runs (398 to 404 atoms): 4,171 to 4,236 s each on 4 vCPUs (AMD EPYC).", "a learned potential's quench of 6 small cells in LAMMPS (81 atoms): 181 s on 4 vCPUs (AMD EPYC).", "r²SCAN relaxation, 6 runs (81 to 83 atoms): 27 to 106 s each on 16 vCPUs (AMD EPYC, Intel Xeon).", "r²SCAN single point, 6 runs (81 to 83 atoms): 7 to 22 s each on 16 vCPUs (AMD EPYC).", "HSE06 single point, 6 runs (81 to 83 atoms): 15 to 29 s each on 16 vCPUs (AMD EPYC)."]}